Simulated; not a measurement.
{"formula": "Ba2As3", "space_group": "P2_1/c", "property": "band gap", "method": {"name": "HSE06, without phonons or spin–orbit coupling, but for the values that name the coupling", "program": "dft", "known_error": "In our tests on 150 semiconductors to which it gave 1 to 4 eV, HSE06 missed the measured gap by 0.3 eV on average, and was up to about 1 eV too narrow in ionic ones."}, "notes": ["HSE06's band edges were sought on its k-mesh, at points where the ground state's bands lie at or near their edges, and where its own levels pointed to a narrower gap. So a place that symmetry doesn't fix is usually taken from those bands, and is only rough.", "Coordinates of k are in the reciprocal axes of the conventional cell."], "caution": "The crystal's structure or ground state is in some doubt; see the notes after the results.", "values": {"band_gap_eV": 1.19, "gap_type": "indirect", "valence_top_at": "zone-boundary point k = (0.5, 0, 0)", "conduction_bottom_at": "near k = (0.17, 0, 0.34)", "least_direct_gap_eV": 1.28, "least_direct_gap_at": "Γ", "band_gap_with_spin_orbit_eV": 1.18}, "structure": {"cell": {"a": 6.57, "b": 12.614, "c": 14.862, "beta": 90.57}, "sites": [["Ba", "4e", 0.043, 0.2302, 0.2325], ["Ba", "4e", 0.2461, 0.6244, 0.01], ["Ba", "4e", 0.2543, 0.124, 0.9862], ["Ba", "4e", 0.4563, 0.5222, 0.239], ["As", "4e", 0.0251, 0.5128, 0.8284], ["As", "4e", 0.1178, 0.5518, 0.6701], ["As", "4e", 0.2387, 0.113, 0.4157], ["As", "4e", 0.266, 0.6358, 0.4248], ["As", "4e", 0.3949, 0.7037, 0.6785], ["As", "4e", 0.481, 0.7369, 0.8392]], "relaxed_in": "r²SCAN+rVV10", "starting_structure": "a guess, made by putting other elements into another crystal's structure, and relaxing or resizing it with learned potentials"}, "ground_state": {"method": "r²SCAN+rVV10", "program": "dft", "energy_above_hull_meV_per_atom": 7, "band_gap_eV": 0.84, "magnetic_order": "none"}, "notes_on_the_results": {"notes": ["The gap with spin–orbit coupling is HSE06's, less the 0.01 eV that the coupling takes from the gap in r²SCAN on this structure.", "The remaining notes are on the crystal's structure and ground state.", "Learned potentials relaxed some other structures of this formula and put them higher, and DFT didn't calculate them, so one may still be lower."]}, "run_times": {"this_property": ["HSE06 single point with band energies (40 atoms, 4 k-points, bands at 8 k-points): 2.3 min on 32 vCPUs (Intel Xeon).", "r²SCAN single point (40 atoms, 8 k-points): 48 s on 4 vCPUs (Intel Xeon).", "r²SCAN single point (40 atoms, 45 k-points): 22 s on 16 vCPUs (Intel Xeon).", "r²SCAN single point with band energies, 3 runs (40 atoms, 20 k-points): from 15 s (bands at 10 k-points) to 98 s (bands at 54 k-points) on 16 vCPUs, summing to 2.6 min.", "r²SCAN+SOC single point with band energies (40 atoms, 16 k-points, with a search for the band edges over many further k-points): 3.6 min on 16 vCPUs (Intel Xeon).", "Together these used 3.1 vCPU-hours.", "Of these, the runs added for a study of the band edges with spin–orbit coupling (methods run: r²SCAN, r²SCAN+SOC) used 1.8 vCPU-hours.", "A calculation may also rest on runs that weren't added for it."]}}